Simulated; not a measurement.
{"material": "F-43m CdTe(110) on P-43m Cu₃TaS₄(110)", "family": "junctions of semiconductors and insulators", "design": {"substrate": "Cu3TaS4", "film": "CdTe", "fit": 1}, "method": "One abrupt interface between two stoichiometric slabs in vacuum, at 0 K, with the film strained to the substrate. Indices are on the axes of each space group's standard setting. Each crystal was relaxed beforehand in r²SCAN+rVV10 in VASP. The learned potential PET-MAD ranked its faces and endings, and with D3 chose the arrangement, and but for magnetic metals and some other magnets set the film's thinning and inner displacements and each slab's far face, which DFT holds as they are. r²SCAN+rVV10 in our DFT code (PAW, 480 eV, dipole correction) relaxed up to 6 Å on each side of the interface, and the same atoms of each slab alone, for up to three pairs of endings. The values are those of the pair with the highest work of separation less the cost of its two cuts, which is the potential's less what the bare slabs gain in DFT. Band edges are those of the unstrained bulk crystals in HSE06, plus any spin–orbit shift from r²SCAN in VASP, lined up by the atoms' potentials in each slab's middle, and followed to the interface along any field there.", "check_against_measurements": {"summary": "The valence offsets were compared with published measurements on 103 pairs, whatever face was measured, and the conduction offsets on 40, many of them derived from measured gaps. They were 0.91 and 0.93 eV off (root mean square). Half of the valence offsets were within 0.38 eV, but 19 missed by over 1 eV, and the worst by 3.9 eV. Sorted afterwards, those with a face that is said to be made neutral by a partly filled plane, or with a warning of a field, did no better than predicting no change, and those with a gap of over 6 eV were about 1.2 eV off. The work and the dipole are unchecked. About a fifth of the library was added after this comparison: most of its magnets, ordered alloys and semimetals, every crystal of over 24 atoms, and those with Pr, Nd or a noble gas.", "properties": {"valence offset": {"bar": "missed, with a mean error in a change of 0.92 eV, against a bar of 0.35 and 1.76 for predicting no change", "least_change_taken_as_resolved": "0.95 eV"}, "conduction offset": {"bar": "missed, with a mean error in a change of 0.70 eV, against a bar of 0.35 and 1.42 for predicting no change", "least_change_taken_as_resolved": "0.95 eV"}}}, "known_limit": "Our DFT code often warns that a k-mesh, which is shifted off Γ, lacks the crystal's symmetry. For 107 bulk crystals with that warning, the HSE06 gaps were within 0.1 eV of VASP's. Its effect on the slabs is untested.", "warnings": ["Nothing tests how far the two crystals would react in time, or whether this interface could be grown. Other faces, endings or oxygen contents can give very different values."], "caution": "Some of these results are doubtful; see the notes after them.", "substrate": {"formula": "Cu3TaS4", "space_group": "P-43m", "lattice_lengths_A": [5.448, 5.448, 5.448], "face": "(110)", "cells_in_the_ending": 1, "outer_planes_before_relaxing": "CuS, CuTaS₂ at 1.9 Å (the cut goes through a plane of Cu₂S₂, and leaves it partly filled, with CuS)", "on_the_relaxed_bare_face": "each element's outermost atom lies at a depth of 0.0 Å for S, 0.4 Å for Cu and 1.8 Å for Ta", "hse06_gap_eV": 2.85, "r2scan_rvv10_gap_without_spin_orbit_coupling_eV": 2.06, "spin_orbit_coupling_included": true, "bare_ionisation_energy_eV": 5.61, "bare_electron_affinity_eV": 2.76}, "film": {"formula": "CdTe", "space_group": "F-43m", "lattice_lengths_A": [6.527, 6.527, 6.527], "face": "(110)", "cells_in_the_ending": 1, "outer_planes_before_relaxing": "CdTe, CdTe at 2.3 Å", "on_the_relaxed_bare_face": "each element's outermost atom lies at a depth of 0.0 Å for Te and 0.9 Å for Cd", "note": "The lattice lengths are the unstrained crystal's, and the bare levels the strained film's.", "hse06_gap_eV": 1.29, "r2scan_rvv10_gap_without_spin_orbit_coupling_eV": 1.17, "spin_orbit_coupling_included": true, "bare_ionisation_energy_eV": 5.38, "bare_electron_affinity_eV": 4.09}, "fit": "3 cells of CdTe(110) on 2 of Cu₃TaS₄(110), with [1-1-2] along [1-10], in 84.0 Å² and 140 atoms; the film is strained by −3.6% and −3.6% in the plane and +3.8% along its normal", "values": {"valence_offset_eV": 0.47, "conduction_offset_eV": -1.09, "work_of_separation_J_per_m2": 0.59, "shortest_distance_across_A": 2.45, "interface_dipole_eV": 0.24, "alignment": "straddling (type I), with the lower conduction edge in CdTe and the higher valence edge in CdTe"}, "standard_errors": {}, "definitions": {"valence_offset_eV": "The film's valence edge less the substrate's.", "conduction_offset_eV": "The film's conduction edge less the substrate's.", "work_of_separation_J_per_m2": "The energy to part the interface into two relaxed slabs, with the film still strained.", "shortest_distance_across_A": "The shortest distance between an atom of the substrate and one of the film.", "interface_dipole_eV": "How far joining raises the film's levels against the substrate's, from where a common vacuum level puts them."}, "search": ["the learned potential PET-MAD, with D3's dispersion, relaxed 32 placings, and has a work of separation of 0.62 J/m² for this one", "Cu₃TaS₄ ends, before relaxing and in one cell of its face, in CuS, CuTaS₂ at 1.9 Å (the cut goes through a plane of Cu₂S₂, and leaves it partly filled, with CuS)", "CdTe ends, before relaxing and in one cell of its face, in CdTe, CdTe at 2.3 Å"], "other_endings": [], "bonding": "shortest distance across 2.45 Å (Te–Cu, the film's atom first); contacts within 1.17 times their covalent radii and 0.7 Å of both atoms' shortest: Te–Cu 2.4 per nm² at 2.45–2.56 Å, Cd–S 2.4 per nm² at 2.65–2.66 Å, Cd–Cu 1.2 per nm² at 2.89 Å", "structure": {"cell_A": [[0.0, 7.705, 0.0], [-10.896, 0.0, 0.0], [0.0, 0.0, 56.0]], "symbols": "Cu S Cu Ta S S S Cu Cu S Cu Ta S S S Cu Cu S Cu Ta S S S Cu Cu S Cu Ta S S S Cu Cu S Cu Ta S S S Cu Cu S Cu Ta S S S Cu Cu S Cu Ta S S S Cu Cu S Cu Ta S S S Cu Cu S Cu Ta S S S Cu Cu S Cu Ta S S S Cu Cd Te Cd Te Cd Te Cd Te Cd Te Cd Te Cd Te Cd Te Cd Te Cd Te Cd Te Cd Te Cd Te Cd Te Cd Te Cd Te Cd Te Cd Te Cd Te Cd Te Cd Te Cd Te Cd Te Cd Te Cd Te Cd Te Cd Te Cd Te Cd Te Cd Te", "substrate_atoms": 80, "positions_from_the_learned_potential_A": [[-2.48, 6.0, 7.11], [-1.28, 4.21, 6.66], [-5.43, 3.92, 8.57], [-2.71, 3.85, 8.47], [-4.05, 5.8, 8.66], [-4.08, 2.04, 8.52], [-1.41, 3.8, 10.39], [-2.8, 1.92, 10.44], [-2.67, 5.72, 10.51], [-1.39, 7.7, 10.51], [-5.45, 0.0, 12.39], [-2.72, 0.0, 12.39], [-4.06, 1.89, 12.39], [-4.06, 5.82, 12.39], [-1.39, 0.0, 14.28], [-2.72, 5.78, 14.32], [-2.72, 1.93, 14.32], [-1.39, 3.85, 14.36], [-5.45, 3.85, 16.24], [-2.72, 3.85, 16.24], [-4.06, 5.74, 16.24], [-4.06, 1.97, 16.24], [-1.39, 3.85, 18.13], [-2.72, 1.93, 18.17], [-2.72, 5.78, 18.17], [-1.39, 0.0, 18.21], [-5.45, 0.0, 20.09], [-2.72, 0.0, 20.09], [-4.06, 1.89, 20.09], [-4.06, 5.82, 20.09], [-1.4, 7.7, 21.98], [-2.65, 5.72, 22.08], [-2.84, 1.88, 22.0], [-1.42, 3.73, 22.05], [-5.35, 4.12, 23.93], [-2.64, 3.59, 24.01], [-3.64, 5.68, 24.24], [-4.26, 2.02, 23.81], [-1.09, 3.28, 25.73], [-2.2, 5.27, 25.95], [-7.93, 6.0, 7.11], [-6.72, 4.21, 6.66], [-10.88, 3.92, 8.57], [-8.16, 3.85, 8.47], [-9.49, 5.8, 8.66], [-9.53, 2.04, 8.52], [-6.86, 3.8, 10.39], [-8.24, 1.92, 10.44], [-8.12, 5.72, 10.51], [-6.84, 7.7, 10.51], [0.0, 0.0, 12.39], [-8.17, 0.0, 12.39], [-9.51, 1.89, 12.39], [-9.51, 5.82, 12.39], [-6.84, 0.0, 14.28], [-8.17, 5.78, 14.32], [-8.17, 1.93, 14.32], [-6.84, 3.85, 14.36], [0.0, 3.85, 16.24], [-8.17, 3.85, 16.24], [-9.51, 5.74, 16.24], [-9.51, 1.97, 16.24], [-6.84, 3.85, 18.13], [-8.17, 1.93, 18.17], [-8.17, 5.78, 18.17], [-6.84, 0.0, 18.21], [0.0, 0.0, 20.09], [-8.17, 0.0, 20.09], [-9.51, 1.89, 20.09], [-9.51, 5.82, 20.09], [-6.84, 0.03, 21.97], [-8.23, 5.82, 22.0], [-8.08, 2.03, 22.0], [-6.8, 4.01, 22.11], [-10.8, 3.63, 23.75], [-8.12, 4.04, 24.0], [-9.69, 5.75, 23.79], [-9.21, 2.03, 23.99], [-6.8, 4.75, 25.77], [-8.39, 6.33, 25.55], [-0.03, 4.32, 48.49], [-8.32, 4.48, 49.34], [-0.37, 0.94, 46.81], [-1.2, 5.97, 46.63], [-0.3, 4.71, 44.31], [-8.42, 4.62, 44.31], [-7.57, 3.42, 41.92], [-1.15, 5.9, 41.92], [-0.3, 4.71, 39.52], [-8.42, 4.62, 39.52], [-0.3, 0.85, 37.13], [-1.15, 5.9, 37.13], [-0.3, 4.71, 34.73], [-8.42, 4.62, 34.73], [-0.3, 0.85, 32.33], [-1.15, 5.9, 32.33], [-0.21, 4.94, 29.84], [-8.34, 4.46, 29.81], [-0.3, 1.47, 27.45], [-1.34, 6.56, 27.85], [-3.67, 1.75, 48.49], [-1.06, 1.91, 49.34], [-4.0, 6.07, 46.81], [-4.84, 3.4, 46.63], [-3.94, 2.14, 44.31], [-1.15, 2.05, 44.31], [-0.3, 0.85, 41.92], [-4.78, 3.34, 41.92], [-3.94, 2.14, 39.52], [-1.15, 2.05, 39.52], [-3.94, 5.99, 37.13], [-4.78, 3.34, 37.13], [-3.94, 2.14, 34.73], [-1.15, 2.05, 34.73], [-3.94, 5.99, 32.33], [-4.78, 3.34, 32.33], [-3.8, 2.0, 30.08], [-1.04, 2.28, 30.04], [-3.92, 5.45, 28.29], [-4.35, 2.87, 27.53], [-7.3, 6.89, 48.49], [-4.69, 7.05, 49.34], [-7.63, 3.5, 46.81], [-8.47, 0.83, 46.63], [-7.57, 7.27, 44.31], [-4.78, 7.19, 44.31], [-3.94, 5.99, 41.92], [-8.42, 0.77, 41.92], [-7.57, 7.27, 39.52], [-4.78, 7.19, 39.52], [-7.57, 3.42, 37.13], [-8.42, 0.77, 37.13], [-7.57, 7.27, 34.73], [-4.78, 7.19, 34.73], [-7.57, 3.42, 32.33], [-8.42, 0.77, 32.33], [-7.86, 7.24, 29.83], [-5.04, 7.19, 30.08], [-7.11, 2.94, 27.69], [-8.54, 0.53, 27.27]], "relaxed_positions_A": [[-2.48, 6.0, 7.11], [-1.28, 4.21, 6.66], [-5.43, 3.92, 8.57], [-2.71, 3.85, 8.47], [-4.05, 5.8, 8.66], [-4.08, 2.04, 8.52], [-1.41, 3.8, 10.39], [-2.8, 1.92, 10.44], [-2.67, 5.72, 10.51], [-1.39, 7.7, 10.51], [-5.45, 0.0, 12.39], [-2.72, 0.0, 12.39], [-4.06, 1.89, 12.39], [-4.06, 5.82, 12.39], [-1.39, 0.0, 14.28], [-2.72, 5.78, 14.32], [-2.72, 1.93, 14.32], [-1.39, 3.85, 14.36], [-5.45, 3.85, 16.24], [-2.72, 3.85, 16.24], [-4.06, 5.74, 16.24], [-4.06, 1.97, 16.24], [-1.39, 3.85, 18.13], [-2.72, 1.93, 18.17], [-2.72, 5.78, 18.17], [-1.39, 0.0, 18.21], [-5.45, 0.0, 20.09], [-2.72, 0.0, 20.09], [-4.06, 1.89, 20.09], [-4.06, 5.82, 20.09], [-1.4, 7.69, 21.98], [-2.63, 5.72, 22.09], [-2.83, 1.89, 21.99], [-1.42, 3.74, 22.04], [-5.36, 4.1, 23.97], [-2.64, 3.59, 24.01], [-3.65, 5.68, 24.23], [-4.25, 2.01, 23.81], [-1.1, 3.32, 25.74], [-2.2, 5.3, 25.95], [-7.93, 6.0, 7.11], [-6.72, 4.21, 6.66], [-10.88, 3.92, 8.57], [-8.16, 3.85, 8.47], [-9.49, 5.8, 8.66], [-9.53, 2.04, 8.52], [-6.86, 3.8, 10.39], [-8.24, 1.92, 10.44], [-8.12, 5.72, 10.51], [-6.84, 7.7, 10.51], [0.0, 0.0, 12.39], [-8.17, 0.0, 12.39], [-9.51, 1.89, 12.39], [-9.51, 5.82, 12.39], [-6.84, 0.0, 14.28], [-8.17, 5.78, 14.32], [-8.17, 1.93, 14.32], [-6.84, 3.85, 14.36], [0.0, 3.85, 16.24], [-8.17, 3.85, 16.24], [-9.51, 5.74, 16.24], [-9.51, 1.97, 16.24], [-6.84, 3.85, 18.13], [-8.17, 1.93, 18.17], [-8.17, 5.78, 18.17], [-6.84, 0.0, 18.21], [0.0, 0.0, 20.09], [-8.17, 0.0, 20.09], [-9.51, 1.89, 20.09], [-9.51, 5.82, 20.09], [-6.83, 0.04, 21.97], [-8.22, 5.82, 22.01], [-8.06, 2.03, 22.01], [-6.79, 4.01, 22.1], [-10.81, 3.68, 23.79], [-8.13, 4.04, 23.99], [-9.68, 5.77, 23.81], [-9.24, 2.04, 23.97], [-6.82, 4.71, 25.78], [-8.37, 6.34, 25.57], [-0.03, 4.32, 48.51], [-8.32, 4.48, 49.36], [-0.37, 0.93, 46.82], [-1.2, 5.96, 46.65], [-0.3, 4.7, 44.33], [-8.41, 4.62, 44.33], [-7.56, 3.42, 41.93], [-1.15, 5.9, 41.93], [-0.3, 4.7, 39.54], [-8.41, 4.62, 39.54], [-0.3, 0.85, 37.14], [-1.15, 5.9, 37.14], [-0.3, 4.7, 34.75], [-8.41, 4.62, 34.75], [-0.3, 0.85, 32.35], [-1.15, 5.9, 32.35], [-0.22, 4.94, 29.86], [-8.34, 4.46, 29.83], [-0.3, 1.48, 27.46], [-1.34, 6.57, 27.86], [-3.66, 1.75, 48.51], [-1.05, 1.91, 49.36], [-4.0, 6.07, 46.82], [-4.83, 3.39, 46.65], [-3.93, 2.13, 44.33], [-1.15, 2.05, 44.33], [-0.3, 0.85, 41.93], [-4.78, 3.33, 41.93], [-3.93, 2.13, 39.54], [-1.15, 2.05, 39.54], [-3.93, 5.99, 37.14], [-4.78, 3.33, 37.14], [-3.93, 2.13, 34.75], [-1.15, 2.05, 34.75], [-3.93, 5.99, 32.35], [-4.78, 3.33, 32.35], [-3.8, 2.0, 30.1], [-1.03, 2.27, 30.05], [-3.92, 5.46, 28.27], [-4.36, 2.87, 27.54], [-7.29, 6.88, 48.51], [-4.69, 7.04, 49.36], [-7.63, 3.5, 46.82], [-8.46, 0.83, 46.65], [-7.56, 7.27, 44.33], [-4.78, 7.18, 44.33], [-3.93, 5.99, 41.93], [-8.41, 0.76, 41.93], [-7.56, 7.27, 39.54], [-4.78, 7.18, 39.54], [-7.56, 3.42, 37.14], [-8.41, 0.76, 37.14], [-7.56, 7.27, 34.75], [-4.78, 7.18, 34.75], [-7.56, 3.42, 32.35], [-8.41, 0.76, 32.35], [-7.86, 7.24, 29.84], [-5.03, 7.19, 30.09], [-7.12, 2.93, 27.74], [-8.53, 0.53, 27.27]], "largest_force_eV_per_A": 0.026}, "notes_on_the_results": {"warnings": ["Cu₃TaS₄'s bare levels, and so the dipole, are those of its partly filled plane, and may be far from a real surface's. So may the line-up, where the crystals hardly bond."]}, "run_times": ["structure search with the learned potential PET-MAD and D3 (140 atoms): 208 s on 16 vCPUs (AMD EPYC).", "r²SCAN+rVV10 potentials and edges of a bulk crystal in our DFT code, 2 runs (2 to 8 atoms): 4 to 9 s each on 16 vCPUs (AMD EPYC).", "HSE06 band edges of a bulk crystal in our DFT code, 2 runs (2 to 8 atoms): 9 to 15 s each on 16 vCPUs (AMD EPYC).", "r²SCAN+rVV10 relaxation of a slab in our DFT code, 3 runs (60 to 140 atoms): 71 to 335 s each on 16 vCPUs (Intel Xeon).", "r²SCAN+rVV10 single point of a slab in our DFT code, 3 runs (60 to 140 atoms): 103 to 280 s each on 16 vCPUs (Intel Xeon)."]}